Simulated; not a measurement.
{"formula": "Sc2NSe", "space_group": "R-3m", "property": "plasma frequency and Fermi velocity", "method": {"name": "r²SCAN", "program": "The DFT code and BoltzTraP2 26.3.1", "known_error": "In our tests on 28 metals, its plasma frequencies missed the measured ones by 13% in the median and were mostly too high, most of all in the magnets Fe and FeSn, at 1.7 and 2.6 times the measured."}, "notes": ["BoltzTraP2 interpolated the bands from 396 irreducible k-points. The sums over the Fermi surface are at 300 K, without spin–orbit coupling. The plasma frequency is Drude's, unscreened. All electrons are taken to have one mean free path λ, which isn't calculated. Correlations that make electrons heavier are left out."], "structure": {"cell": {"a": 3.43, "c": 18.129}, "sites": [["Sc", "6c", 0, 0, 0.269], ["N", "3a", 0, 0, 0], ["Se", "3b", 0, 0, 0.5]], "relaxed_in": "r²SCAN", "starting_structure": "a guess, made by putting other elements into a known structure and scaling its cell"}, "values": {"plasma_frequency_eV": 3.76, "rms_fermi_velocity_1e5_m_per_s": 4.39, "resistivity_times_mean_free_path_1e-16_ohm_m2": 15.8, "lowest_plasma_frequency_eV": 2.23, "highest_plasma_frequency_eV": 4.33, "resistivity_times_mean_free_path_along_best_axis_1e-16_ohm_m2": 12.1, "resistivity_times_mean_free_path_along_worst_axis_1e-16_ohm_m2": 41.1}, "ground_state": {"method": "r²SCAN", "program": "dft", "energy_above_hull_meV_per_atom": 103, "magnetic_order": "none"}, "notes_on_the_results": {"notes": ["The plasma frequency is 4.33 eV in the ab plane and 2.23 along c, with a root mean square of 3.76. On their own k-mesh, these sums have 0.43 states per eV and atom at the Fermi level.", "The resistivity times λ is 12.1 × 10⁻¹⁶ Ω m² in the ab plane and 41.1 along c, with a harmonic mean of 15.8."]}, "run_times": {"this_property": ["r²SCAN single point with band energies, 3 runs (4 atoms, 864 k-points): from 8 s (bands at 132 k-points) to 13 s (bands at 320 k-points) on 4 vCPUs (AMD EPYC), summing to 30 s.", "BoltzTraP2, band interpolation and Boltzmann transport, 2 runs (4 atoms, 1 band): 3 s (132 irreducible k-points) and 4 s (396 irreducible k-points) on 4 vCPUs (AMD EPYC).", "Together these used 2.5 vCPU-minutes."]}}